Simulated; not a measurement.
{"material": "P2₁ HfZrO₄(102) [ferroelectric hafnia (210)] on P6₃/mmc MgMoN₂(0001)", "family": "junctions of semiconductors and insulators", "design": {"substrate": "MgMoN2", "film": "HfZrO4 P2_1", "fit": 1}, "method": "One abrupt interface between two stoichiometric slabs in vacuum, at 0 K, with the film strained to the substrate. Indices are on the axes of each space group's standard setting. Each crystal was relaxed beforehand in r²SCAN+rVV10 in VASP. The learned potential PET-MAD ranked its faces and endings, and with D3 chose the arrangement, and but for magnetic metals and some other magnets set the film's thinning and inner displacements and each slab's far face, which DFT holds as they are. r²SCAN+rVV10 in our DFT code (PAW, 480 eV, dipole correction) relaxed up to 6 Å on each side of the interface, and the same atoms of each slab alone, for up to three pairs of endings. The values are those of the pair with the highest work of separation less the cost of its two cuts, which is the potential's less what the bare slabs gain in DFT. Band edges are those of the unstrained bulk crystals in HSE06, plus any spin–orbit shift from r²SCAN in VASP, lined up by the atoms' potentials in each slab's middle, and followed to the interface along any field there.", "check_against_measurements": {"summary": "The valence offsets were compared with published measurements on 103 pairs, whatever face was measured, and the conduction offsets on 40, many of them derived from measured gaps. They were 0.91 and 0.93 eV off (root mean square). Half of the valence offsets were within 0.38 eV, but 19 missed by over 1 eV, and the worst by 3.9 eV. Sorted afterwards, those with a face that is said to be made neutral by a partly filled plane, or with a warning of a field, did no better than predicting no change, and those with a gap of over 6 eV were about 1.2 eV off. The work and the dipole are unchecked. About a fifth of the library was added after this comparison: most of its magnets, ordered alloys and semimetals, every crystal of over 24 atoms, and those with Pr, Nd or a noble gas.", "properties": {"valence offset": {"bar": "missed, with a mean error in a change of 0.92 eV, against a bar of 0.35 and 1.76 for predicting no change", "least_change_taken_as_resolved": "0.95 eV"}, "conduction offset": {"bar": "missed, with a mean error in a change of 0.70 eV, against a bar of 0.35 and 1.42 for predicting no change", "least_change_taken_as_resolved": "0.95 eV"}}}, "warnings": ["HfZrO₄ is a small ordered cell, which stands for a crystal whose mixed atoms are usually disordered. Its gap and band edges may differ from a random one's by a few tenths of an eV.", "Nothing tests how far the two crystals would react in time, or whether this interface could be grown. Other faces, endings or oxygen contents can give very different values."], "caution": "Some of these results are doubtful; see the notes after them.", "substrate": {"formula": "MgMoN2", "space_group": "P6_3/mmc", "lattice_lengths_A": [2.906, 2.906, 10.504], "face": "(0001)", "cells_in_the_ending": 2, "outer_planes_before_relaxing": "Mg, N₂ at 1.3 Å, Mo₂ at 2.6 Å", "on_the_relaxed_bare_face": "each element's outermost atom lies at a depth of 0.0 Å for Mg, 1.1 Å for N and 2.4 Å for Mo", "hse06_gap_eV": 1.28, "r2scan_rvv10_gap_without_spin_orbit_coupling_eV": 0.87, "spin_orbit_coupling_included": true, "bare_ionisation_energy_eV": 3.1, "bare_electron_affinity_eV": 1.82}, "film": {"formula": "HfZrO4", "space_group": "P2_1", "lattice_lengths_A": [5.039, 5.06, 5.247], "face": "(102)", "cells_in_the_ending": 1, "outer_planes_before_relaxing": "ZrO, HfO₂ at 0.4 Å, O₃ at 0.9 Å, HfO at 1.3 Å", "on_the_relaxed_bare_face": "each element's outermost atom lies at a depth of 0.0 Å for O, 0.7 Å for Hf and 0.8 Å for Zr", "note": "The lattice lengths are the unstrained crystal's, and the bare levels the strained film's.", "hse06_gap_eV": 5.72, "r2scan_rvv10_gap_without_spin_orbit_coupling_eV": 4.6, "spin_orbit_coupling_included": true, "bare_ionisation_energy_eV": 7.66, "bare_electron_affinity_eV": 1.94}, "fit": "1 cell of HfZrO₄(102) on 8 of MgMoN₂(0001), with [010] along [1-100], in 58.5 Å² and 256 atoms; the film is strained by +2.3% and −0.5% in the plane and −0.5% along its normal", "values": {"valence_offset_eV": -4.24, "conduction_offset_eV": 0.2, "work_of_separation_J_per_m2": 3.15, "shortest_distance_across_A": 1.92, "interface_dipole_eV": 0.31, "alignment": "straddling (type I), with the lower conduction edge in MgMoN₂ and the higher valence edge in MgMoN₂"}, "standard_errors": {}, "definitions": {"valence_offset_eV": "The film's valence edge less the substrate's.", "conduction_offset_eV": "The film's conduction edge less the substrate's.", "work_of_separation_J_per_m2": "The energy to part the interface into two relaxed slabs, with the film still strained.", "shortest_distance_across_A": "The shortest distance between an atom of the substrate and one of the film.", "interface_dipole_eV": "How far joining raises the film's levels against the substrate's, from where a common vacuum level puts them."}, "search": ["the learned potential PET-MAD, with D3's dispersion, relaxed 32 placings, and has a work of separation of 3.46 J/m² for this one", "MgMoN₂(0001) is made neutral by a partly filled outer plane, and ends, before relaxing and in 2 cells of its face, in Mg, N₂ at 1.3 Å, Mo₂ at 2.6 Å", "HfZrO₄ ends, before relaxing and in one cell of its face, in ZrO, HfO₂ at 0.4 Å, O₃ at 0.9 Å, HfO at 1.3 Å", "HfZrO₄'s indices are on its ordered cell's axes, and its (102) is the (210) face of its parent ferroelectric hafnia", "HfZrO₄ is chiral, and the search may have laid it in either hand"], "other_endings": [], "bonding": "shortest distance across 1.92 Å (O–Mg, the film's atom first); contacts within 1.17 times their covalent radii and 0.7 Å of both atoms' shortest: O–Mg 17.1 per nm² at 1.92–2.19 Å, Hf–N 5.1 per nm² at 2.18–2.42 Å, Zr–N 5.1 per nm² at 2.22–2.68 Å", "structure": {"cell_A": [[0.0, 5.034, 0.0], [-11.625, 0.0, 0.0], [0.0, 0.0, 60.48]], "symbols": "Mg N N Mo Mo N N Mg Mg N N Mo Mo N N Mg Mg N N Mo Mo N N Mg Mg N N Mo Mo N N Mg Mg N N Mo Mo N N Mg Mg N N Mo Mo N N Mg Mg N N Mo Mo N N Mg Mg N N Mo Mo N N Mg Mg N N Mo Mo N N Mg Mg N N Mo Mo N N Mg Mg N N Mo Mo N N Mg Mg N N Mo Mo N N Mg Mg N N Mo Mo N N Mg Mg N N Mo Mo N N Mg Mg N N Mo Mo N N Mg Mg N N Mo Mo N N Mg Mg N N Mo Mo N N Mg Mg N N Mo Mo N N Mg Mg N N Mo Mo N N Mg Mg N N Mo Mo N N Mg O Zr Hf O O O O O O Hf Zr O O Zr Hf O O O O O O Hf Zr O O Zr Hf O O O O O O Hf Zr O O Zr Hf O O O O O O Hf Zr O O Zr Hf O O O O O O Hf Zr O O Zr Hf O O O O O O Hf Zr O O Zr Hf O O O O O O Hf Zr O O Zr Hf O O O O O O Hf Zr O", "substrate_atoms": 160, "positions_from_the_learned_potential_A": [[-8.71, 0.04, 7.88], [-7.26, 4.21, 9.06], [-8.72, 1.66, 9.12], [-7.26, 0.85, 10.37], [-8.72, 3.34, 10.3], [-7.26, 4.18, 11.61], [-8.72, 1.69, 11.65], [-8.72, 5.03, 12.94], [-7.26, 2.52, 12.94], [-7.27, 0.84, 14.28], [-8.72, 3.36, 14.28], [-7.27, 4.19, 15.58], [-8.72, 1.68, 15.58], [-7.27, 0.84, 16.87], [-8.72, 3.36, 16.87], [-8.72, -0.0, 18.2], [-7.27, 2.52, 18.2], [-7.27, 4.19, 19.54], [-8.72, 1.68, 19.54], [-7.27, 0.84, 20.83], [-8.72, 3.36, 20.83], [-7.27, 4.19, 22.12], [-8.72, 1.68, 22.12], [-8.72, -0.0, 23.45], [-7.27, 2.52, 23.45], [-7.27, 0.84, 24.79], [-8.72, 3.36, 24.79], [-7.27, 4.19, 26.08], [-8.72, 1.68, 26.08], [-7.27, 0.84, 27.37], [-8.72, 3.36, 27.37], [-8.72, 0.01, 28.71], [-7.27, 2.52, 28.7], [-7.27, 4.19, 30.04], [-8.73, 1.69, 30.03], [-7.27, 0.84, 31.3], [-8.73, 3.37, 31.34], [-7.25, 4.28, 32.62], [-8.72, 1.71, 32.55], [-7.14, 2.62, 33.68], [-5.81, 0.04, 7.88], [-4.36, 4.21, 9.06], [-5.81, 1.66, 9.12], [-4.36, 0.85, 10.37], [-5.81, 3.34, 10.3], [-4.36, 4.18, 11.61], [-5.81, 1.69, 11.65], [-5.81, 5.03, 12.94], [-4.36, 2.52, 12.94], [-4.36, 0.84, 14.28], [-5.81, 3.36, 14.28], [-4.36, 4.19, 15.58], [-5.81, 1.68, 15.58], [-4.36, 0.84, 16.87], [-5.81, 3.36, 16.87], [-5.81, -0.0, 18.2], [-4.36, 2.52, 18.2], [-4.36, 4.19, 19.54], [-5.81, 1.68, 19.54], [-4.36, 0.84, 20.83], [-5.81, 3.36, 20.83], [-4.36, 4.19, 22.12], [-5.81, 1.68, 22.12], [-5.81, -0.0, 23.45], [-4.36, 2.52, 23.45], [-4.36, 0.84, 24.79], [-5.81, 3.36, 24.79], [-4.36, 4.19, 26.08], [-5.81, 1.68, 26.08], [-4.36, 0.84, 27.37], [-5.81, 3.36, 27.37], [-5.81, 0.0, 28.7], [-4.37, 2.51, 28.69], [-4.36, 4.19, 30.04], [-5.81, 1.67, 30.03], [-4.35, 0.82, 31.32], [-5.8, 3.36, 31.31], [-4.4, 4.18, 32.65], [-5.78, 1.63, 32.6], [-3.27, 2.89, 34.07], [-2.9, 0.04, 7.88], [-1.45, 4.21, 9.06], [-2.9, 1.66, 9.12], [-1.45, 0.85, 10.37], [-2.91, 3.34, 10.3], [-1.45, 4.18, 11.61], [-2.91, 1.69, 11.65], [-2.9, 5.03, 12.94], [-1.45, 2.52, 12.94], [-1.45, 0.84, 14.28], [-2.91, 3.36, 14.28], [-1.45, 4.19, 15.58], [-2.91, 1.68, 15.58], [-1.45, 0.84, 16.87], [-2.91, 3.36, 16.87], [-2.91, -0.0, 18.2], [-1.45, 2.52, 18.2], [-1.45, 4.19, 19.54], [-2.91, 1.68, 19.54], [-1.45, 0.84, 20.83], [-2.91, 3.36, 20.83], [-1.45, 4.19, 22.12], [-2.91, 1.68, 22.12], [-2.91, -0.0, 23.45], [-1.45, 2.52, 23.45], [-1.45, 0.84, 24.79], [-2.91, 3.36, 24.79], [-1.45, 4.19, 26.08], [-2.91, 1.68, 26.08], [-1.45, 0.84, 27.37], [-2.91, 3.36, 27.37], [-2.91, 5.03, 28.69], [-1.45, 2.52, 28.69], [-1.45, 4.18, 30.0], [-2.92, 1.67, 29.99], [-1.46, 0.83, 31.25], [-2.91, 3.33, 31.3], [-1.47, 4.14, 32.57], [-2.88, 1.62, 32.5], [-1.18, 0.63, 33.82], [-11.62, 0.04, 7.88], [-10.17, 4.21, 9.06], [-11.62, 1.66, 9.12], [-10.17, 0.85, 10.37], [-11.62, 3.34, 10.3], [-10.17, 4.18, 11.61], [-11.62, 1.69, 11.65], [-11.62, 5.03, 12.94], [-10.17, 2.52, 12.94], [-10.17, 0.84, 14.28], [0.0, 3.36, 14.28], [-10.17, 4.19, 15.58], [0.0, 1.68, 15.58], [-10.17, 0.84, 16.87], [0.0, 3.36, 16.87], [0.0, 0.0, 18.2], [-10.17, 2.52, 18.2], [-10.17, 4.19, 19.54], [0.0, 1.68, 19.54], [-10.17, 0.84, 20.83], [0.0, 3.36, 20.83], [-10.17, 4.19, 22.12], [0.0, 1.68, 22.12], [0.0, 0.0, 23.45], [-10.17, 2.52, 23.45], [-10.17, 0.84, 24.79], [0.0, 3.36, 24.79], [-10.17, 4.19, 26.08], [0.0, 1.68, 26.08], [-10.17, 0.84, 27.37], [0.0, 3.36, 27.37], [-11.62, 0.0, 28.69], [-10.17, 2.52, 28.7], [-10.18, 4.21, 30.06], [-11.61, 1.69, 30.02], [-10.18, 0.86, 31.34], [-0.01, 3.36, 31.32], [-10.23, 4.19, 32.67], [-11.62, 1.71, 32.59], [-9.06, 0.32, 34.07], [-10.09, 3.77, 52.6], [-11.44, 4.94, 51.78], [-5.67, 3.04, 51.9], [-4.11, 4.05, 52.55], [-7.31, 4.24, 51.82], [-7.4, 1.78, 51.63], [-1.47, 3.85, 51.62], [-1.5, 1.31, 51.53], [-4.88, 1.32, 51.22], [-3.14, 0.16, 51.21], [-8.96, 3.0, 51.11], [-10.22, 1.26, 50.9], [-5.47, 3.81, 50.1], [-6.85, 0.47, 50.2], [-1.23, 2.7, 49.93], [-10.94, 3.84, 50.07], [-2.88, 4.03, 49.54], [-2.9, 1.54, 49.3], [-8.38, 4.21, 49.4], [-8.42, 1.69, 49.19], [-0.4, 1.07, 48.9], [-10.09, 0.45, 48.88], [-4.46, 2.83, 48.56], [-5.68, 1.13, 48.59], [-1.02, 3.55, 47.89], [-2.15, 0.3, 47.79], [-8.14, 2.91, 47.54], [-6.24, 3.63, 47.53], [-9.9, 4.14, 47.24], [-9.98, 1.63, 47.07], [-3.76, 4.16, 47.05], [-3.85, 1.63, 46.88], [-7.51, 1.09, 46.6], [-5.59, 0.38, 46.59], [-11.54, 2.9, 46.3], [-1.06, 1.08, 46.27], [-8.1, 3.61, 45.53], [-9.26, 0.38, 45.5], [-3.59, 2.9, 45.22], [-1.67, 3.61, 45.21], [-5.33, 4.14, 44.93], [-5.41, 1.63, 44.75], [-10.81, 4.16, 44.73], [-10.9, 1.63, 44.56], [-2.93, 1.09, 44.29], [-1.01, 0.38, 44.28], [-6.96, 2.9, 43.99], [-8.11, 1.08, 43.96], [-3.53, 3.61, 43.22], [-4.68, 0.38, 43.19], [-10.65, 2.9, 42.9], [-8.72, 3.61, 42.89], [-0.76, 4.14, 42.61], [-0.83, 1.63, 42.44], [-6.24, 4.16, 42.42], [-6.32, 1.63, 42.25], [-9.99, 1.09, 41.97], [-8.07, 0.38, 41.96], [-2.39, 2.9, 41.67], [-3.54, 1.08, 41.65], [-10.58, 3.61, 40.9], [-0.11, 0.38, 40.87], [-6.07, 2.9, 40.59], [-4.15, 3.61, 40.58], [-7.81, 4.14, 40.3], [-7.88, 1.63, 40.12], [-1.67, 4.16, 40.1], [-1.83, 1.62, 39.93], [-5.41, 1.19, 39.64], [-3.57, 0.34, 39.65], [-9.5, 2.79, 39.39], [-10.75, 1.11, 39.27], [-5.72, 3.92, 38.5], [-7.2, 0.35, 38.59], [-1.48, 2.88, 38.41], [-11.24, 3.62, 38.08], [-2.91, 4.25, 37.83], [-3.42, 1.75, 37.79], [-8.49, 3.82, 37.87], [-8.99, 1.29, 37.65], [-0.87, 1.24, 37.33], [-10.73, 0.28, 37.05], [-4.94, 2.96, 36.9], [-6.5, 1.69, 37.21], [-0.71, 4.57, 35.44], [-2.61, 0.62, 36.25], [-8.31, 2.55, 36.23], [-6.55, 3.67, 35.44], [-9.66, 4.04, 35.49], [-10.2, 1.59, 35.36], [-3.95, 4.2, 35.43], [-4.38, 1.59, 35.26], [-7.44, 1.16, 34.89], [-5.59, 0.16, 34.3], [-11.31, 3.09, 34.4], [-1.68, 2.07, 34.99]], "relaxed_positions_A": [[-8.71, 0.04, 7.88], [-7.26, 4.21, 9.06], [-8.72, 1.66, 9.12], [-7.26, 0.85, 10.37], [-8.72, 3.34, 10.3], [-7.26, 4.18, 11.61], [-8.72, 1.69, 11.65], [-8.72, 5.03, 12.94], [-7.26, 2.52, 12.94], [-7.27, 0.84, 14.28], [-8.72, 3.36, 14.28], [-7.27, 4.19, 15.58], [-8.72, 1.68, 15.58], [-7.27, 0.84, 16.87], [-8.72, 3.36, 16.87], [-8.72, 0.0, 18.2], [-7.27, 2.52, 18.2], [-7.27, 4.19, 19.54], [-8.72, 1.68, 19.54], [-7.27, 0.84, 20.83], [-8.72, 3.36, 20.83], [-7.27, 4.19, 22.12], [-8.72, 1.68, 22.12], [-8.72, 0.0, 23.45], [-7.27, 2.52, 23.45], [-7.27, 0.84, 24.79], [-8.72, 3.36, 24.79], [-7.27, 4.19, 26.08], [-8.72, 1.68, 26.08], [-7.27, 0.84, 27.37], [-8.72, 3.36, 27.37], [-8.72, 0.0, 28.72], [-7.26, 2.52, 28.72], [-7.27, 4.2, 30.07], [-8.72, 1.7, 30.06], [-7.27, 0.85, 31.33], [-8.73, 3.37, 31.37], [-7.23, 4.28, 32.67], [-8.72, 1.71, 32.58], [-7.16, 2.59, 33.71], [-5.81, 0.04, 7.88], [-4.36, 4.21, 9.06], [-5.81, 1.66, 9.12], [-4.36, 0.85, 10.37], [-5.81, 3.34, 10.3], [-4.36, 4.18, 11.61], [-5.81, 1.69, 11.65], [-5.81, 5.03, 12.94], [-4.36, 2.52, 12.94], [-4.36, 0.84, 14.28], [-5.81, 3.36, 14.28], [-4.36, 4.19, 15.58], [-5.81, 1.68, 15.58], [-4.36, 0.84, 16.87], [-5.81, 3.36, 16.87], [-5.81, 0.0, 18.2], [-4.36, 2.52, 18.2], [-4.36, 4.19, 19.54], [-5.81, 1.68, 19.54], [-4.36, 0.84, 20.83], [-5.81, 3.36, 20.83], [-4.36, 4.19, 22.12], [-5.81, 1.68, 22.12], [-5.81, 0.0, 23.45], [-4.36, 2.52, 23.45], [-4.36, 0.84, 24.79], [-5.81, 3.36, 24.79], [-4.36, 4.19, 26.08], [-5.81, 1.68, 26.08], [-4.36, 0.84, 27.37], [-5.81, 3.36, 27.37], [-5.81, 0.0, 28.72], [-4.36, 2.51, 28.71], [-4.36, 4.19, 30.06], [-5.81, 1.68, 30.05], [-4.34, 0.82, 31.35], [-5.8, 3.35, 31.35], [-4.38, 4.18, 32.67], [-5.77, 1.63, 32.63], [-3.27, 2.88, 34.08], [-2.9, 0.04, 7.88], [-1.45, 4.21, 9.06], [-2.9, 1.66, 9.12], [-1.45, 0.85, 10.37], [-2.91, 3.34, 10.3], [-1.45, 4.18, 11.61], [-2.91, 1.69, 11.65], [-2.9, 5.03, 12.94], [-1.45, 2.52, 12.94], [-1.45, 0.84, 14.28], [-2.91, 3.36, 14.28], [-1.45, 4.19, 15.58], [-2.91, 1.68, 15.58], [-1.45, 0.84, 16.87], [-2.91, 3.36, 16.87], [-2.91, 0.0, 18.2], [-1.45, 2.52, 18.2], [-1.45, 4.19, 19.54], [-2.91, 1.68, 19.54], [-1.45, 0.84, 20.83], [-2.91, 3.36, 20.83], [-1.45, 4.19, 22.12], [-2.91, 1.68, 22.12], [-2.91, 0.0, 23.45], [-1.45, 2.52, 23.45], [-1.45, 0.84, 24.79], [-2.91, 3.36, 24.79], [-1.45, 4.19, 26.08], [-2.91, 1.68, 26.08], [-1.45, 0.84, 27.37], [-2.91, 3.36, 27.37], [-2.91, 5.03, 28.7], [-1.45, 2.51, 28.69], [-1.45, 4.18, 30.03], [-2.91, 1.67, 30.02], [-1.45, 0.83, 31.27], [-2.9, 3.33, 31.33], [-1.45, 4.14, 32.6], [-2.87, 1.62, 32.53], [-1.22, 0.65, 33.84], [-11.62, 0.04, 7.88], [-10.17, 4.21, 9.06], [-11.62, 1.66, 9.12], [-10.17, 0.85, 10.37], [-11.62, 3.34, 10.3], [-10.17, 4.18, 11.61], [-11.62, 1.69, 11.65], [-11.62, 5.03, 12.94], [-10.17, 2.52, 12.94], [-10.17, 0.84, 14.28], [0.0, 3.36, 14.28], [-10.17, 4.19, 15.58], [0.0, 1.68, 15.58], [-10.17, 0.84, 16.87], [0.0, 3.36, 16.87], [0.0, 0.0, 18.2], [-10.17, 2.52, 18.2], [-10.17, 4.19, 19.54], [0.0, 1.68, 19.54], [-10.17, 0.84, 20.83], [0.0, 3.36, 20.83], [-10.17, 4.19, 22.12], [0.0, 1.68, 22.12], [0.0, 0.0, 23.45], [-10.17, 2.52, 23.45], [-10.17, 0.84, 24.79], [0.0, 3.36, 24.79], [-10.17, 4.19, 26.08], [0.0, 1.68, 26.08], [-10.17, 0.84, 27.37], [0.0, 3.36, 27.37], [-11.62, -0.0, 28.7], [-10.17, 2.52, 28.71], [-10.17, 4.21, 30.07], [-11.61, 1.68, 30.03], [-10.18, 0.86, 31.36], [-0.01, 3.36, 31.33], [-10.24, 4.19, 32.68], [-11.62, 1.71, 32.61], [-9.02, 0.3, 34.06], [-10.09, 3.78, 52.62], [-11.44, 4.96, 51.81], [-5.67, 3.06, 51.93], [-4.11, 4.06, 52.57], [-7.32, 4.25, 51.85], [-7.41, 1.8, 51.65], [-1.47, 3.86, 51.64], [-1.5, 1.32, 51.56], [-4.88, 1.33, 51.25], [-3.15, 0.17, 51.23], [-8.96, 3.02, 51.13], [-10.22, 1.28, 50.93], [-5.47, 3.82, 50.13], [-6.85, 0.48, 50.22], [-1.24, 2.72, 49.96], [-10.94, 3.85, 50.1], [-2.88, 4.04, 49.56], [-2.91, 1.55, 49.33], [-8.38, 4.22, 49.43], [-8.42, 1.7, 49.22], [-0.41, 1.08, 48.92], [-10.09, 0.46, 48.91], [-4.47, 2.85, 48.59], [-5.68, 1.15, 48.61], [-1.02, 3.56, 47.92], [-2.15, 0.31, 47.82], [-8.14, 2.93, 47.56], [-6.24, 3.64, 47.56], [-9.9, 4.15, 47.27], [-9.98, 1.65, 47.09], [-3.76, 4.17, 47.07], [-3.85, 1.64, 46.9], [-7.51, 1.11, 46.62], [-5.59, 0.39, 46.61], [-11.54, 2.91, 46.33], [-1.06, 1.09, 46.3], [-8.1, 3.62, 45.56], [-9.26, 0.39, 45.52], [-3.6, 2.91, 45.24], [-1.67, 3.62, 45.23], [-5.33, 4.15, 44.95], [-5.41, 1.65, 44.78], [-10.82, 4.17, 44.76], [-10.9, 1.64, 44.59], [-2.94, 1.11, 44.31], [-1.02, 0.39, 44.3], [-6.97, 2.91, 44.01], [-8.11, 1.09, 43.98], [-3.53, 3.62, 43.24], [-4.69, 0.39, 43.21], [-10.65, 2.91, 42.93], [-8.72, 3.62, 42.92], [-0.76, 4.15, 42.64], [-0.83, 1.65, 42.46], [-6.24, 4.17, 42.44], [-6.33, 1.64, 42.27], [-9.99, 1.11, 42.0], [-8.07, 0.39, 41.99], [-2.39, 2.91, 41.7], [-3.54, 1.09, 41.67], [-10.58, 3.62, 40.93], [-0.11, 0.39, 40.9], [-6.08, 2.91, 40.61], [-4.15, 3.62, 40.6], [-7.81, 4.15, 40.32], [-7.89, 1.65, 40.15], [-1.67, 4.17, 40.13], [-1.85, 1.63, 39.96], [-5.42, 1.19, 39.71], [-3.58, 0.35, 39.63], [-9.51, 2.8, 39.37], [-10.79, 1.17, 39.35], [-5.71, 3.94, 38.53], [-7.2, 0.34, 38.6], [-1.47, 2.88, 38.42], [-11.22, 3.64, 38.11], [-2.89, 4.26, 37.87], [-3.44, 1.76, 37.82], [-8.46, 3.81, 37.89], [-9.04, 1.28, 37.67], [-0.88, 1.24, 37.37], [-10.77, 0.27, 36.95], [-4.97, 2.97, 36.86], [-6.53, 1.71, 37.28], [-0.68, 4.58, 35.46], [-2.64, 0.64, 36.27], [-8.32, 2.51, 36.25], [-6.53, 3.65, 35.45], [-9.64, 4.03, 35.49], [-10.21, 1.59, 35.35], [-3.92, 4.2, 35.44], [-4.41, 1.58, 35.3], [-7.45, 1.16, 34.95], [-5.57, 0.13, 34.21], [-11.29, 3.11, 34.32], [-1.7, 2.07, 35.04]], "largest_force_eV_per_A": 0.062}, "notes_on_the_results": {"warnings": ["Alone, the slab of MgMoN₂ has states deep in its gap, as a face that isn't fully reconstructed does. Its bare levels, the dipole and the work may therefore be far from a real surface's, and so may the line-up where the crystals hardly bond.", "The joined cell has next to no gap in r²SCAN, so the offsets depend on how the states there are filled.", "The joined cell has rearranged, moving an atom of Mg in MgMoN₂ by 2.5 Å and an atom of O in HfZrO₄ by 1.5 Å, and another search could end elsewhere."]}, "run_times": ["structure search with the learned potential PET-MAD and D3 (256 atoms): 974 s on 16 vCPUs (AMD EPYC).", "r²SCAN+rVV10 potentials and edges of a bulk crystal in our DFT code, 2 runs (8 to 12 atoms): 4 to 9 s each on 16 vCPUs (AMD EPYC).", "HSE06 band edges of a bulk crystal in our DFT code, 2 runs (8 to 12 atoms): 5 to 15 s each on 16 vCPUs (AMD EPYC, Intel Xeon).", "r²SCAN+rVV10 relaxation of a slab in our DFT code, 3 runs (96 to 256 atoms): 150 to 2,416 s each on 16 vCPUs (Intel Xeon).", "r²SCAN+rVV10 single point of a slab in our DFT code, 3 runs (96 to 256 atoms): 61 to 351 s each on 16 vCPUs (Intel Xeon)."]}